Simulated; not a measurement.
{"formula": "Hf4AlGe7", "space_group": "I-4m2", "property": "Bader charges", "method": {"name": "r²SCAN, with Bader's analysis of the density", "program": "our DFT code", "known_error": "In our tests on over 100 crystals, our DFT code's and VASP's mean charges of an element differed by 0.01 e in the median, and by about 0.3 e at most, in perchlorates, where our DFT code's match a calculation with all the electrons."}, "notes": ["Sites are numbered by element in the order of the structure's list, and are given only where an element's atoms differ by 0.05 e or more.", "A Bader charge is not an oxidation state: in a salt it's usually smaller, and in an alloy it also counts how the atoms share the space.", "Our own script averages the atoms' charges, and gives any maximum of the density on a bond between two like atoms of a non-metal or metalloid to those atoms.", "Electrons between the atoms, as in an electride, count as an atom's unless the density has a maximum there.", "The values leave out spin–orbit coupling."], "structure": {"cell": {"a": 3.774, "c": 29.748}, "sites": [["Hf", "4e", 0, 0, 0.1777], ["Hf", "4f", 0, 0.5, 0.0742], ["Al", "2a", 0, 0, 0], ["Ge", "2b", 0, 0, 0.5], ["Ge", "2c", 0, 0.5, 0.25], ["Ge", "2d", 0, 0.5, 0.75], ["Ge", "4e", 0, 0, 0.3464], ["Ge", "4f", 0, 0.5, 0.5917]], "relaxed_in": "r²SCAN", "starting_structure": "a guess, made by putting other elements into another crystal's structure, and relaxing or resizing it with learned potentials"}, "values": {"mean_charges_e": {"Hf": 1.43, "Al": 0.79, "Ge": -0.93}, "charges_of_unlike_sites_e": {"Hf1": 1.5, "Hf2": 1.35, "Ge1": -1.55, "Ge2": -0.57, "Ge3": -0.6, "Ge4": -0.98, "Ge5": -0.91}, "mean_basin_volumes_Å3": {"Hf": 14.5, "Al": 12.2, "Ge": 20.3}}, "ground_state": {"method": "r²SCAN", "program": "our DFT code", "energy_above_hull_meV_per_atom": 0, "magnetic_order": "none"}, "run_times": {"this_property": ["Our DFT code, r²SCAN single point with Bader charges (12 atoms, 400 k-points): 60 s on 4 vCPUs (AMD EPYC)."]}}